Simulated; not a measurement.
{"material": "P2₁ HfZrO₄(001) [ferroelectric hafnia (100)] on I4₁/a ZrGeO₄(001)", "family": "junctions of semiconductors and insulators", "design": {"substrate": "ZrGeO4", "film": "HfZrO4 P2_1", "fit": 1}, "method": "One abrupt interface between two stoichiometric slabs in vacuum, at 0 K, with the film strained to the substrate. Indices are on the axes of each space group's standard setting. Each crystal was relaxed beforehand in r²SCAN+rVV10 in VASP. The learned potential PET-MAD ranked its faces and endings, and with D3 chose the arrangement, and but for magnetic metals and some other magnets set the film's thinning and inner displacements and each slab's far face, which DFT holds as they are. r²SCAN+rVV10 in our DFT code (PAW, 480 eV, dipole correction) relaxed up to 6 Å on each side of the interface, and the same atoms of each slab alone, for up to three pairs of endings. The values are those of the pair with the highest work of separation less the cost of its two cuts, which is the potential's less what the bare slabs gain in DFT. Band edges are those of the unstrained bulk crystals in HSE06, plus any spin–orbit shift from r²SCAN in VASP, lined up by the atoms' potentials in each slab's middle, and followed to the interface along any field there.", "check_against_measurements": {"summary": "The valence offsets were compared with published measurements on 103 pairs, whatever face was measured, and the conduction offsets on 40, many of them derived from measured gaps. They were 0.91 and 0.93 eV off (root mean square). Half of the valence offsets were within 0.38 eV, but 19 missed by over 1 eV, and the worst by 3.9 eV. Sorted afterwards, those with a face that is said to be made neutral by a partly filled plane, or with a warning of a field, did no better than predicting no change, and those with a gap of over 6 eV were about 1.2 eV off. The work and the dipole are unchecked. About a fifth of the library was added after this comparison: most of its magnets, ordered alloys and semimetals, every crystal of over 24 atoms, and those with Pr, Nd or a noble gas.", "properties": {"valence offset": {"bar": "missed, with a mean error in a change of 0.92 eV, against a bar of 0.35 and 1.76 for predicting no change", "least_change_taken_as_resolved": "0.95 eV"}, "conduction offset": {"bar": "missed, with a mean error in a change of 0.70 eV, against a bar of 0.35 and 1.42 for predicting no change", "least_change_taken_as_resolved": "0.95 eV"}}}, "known_limit": "Our DFT code often warns that a k-mesh, which is shifted off Γ, lacks the crystal's symmetry. For 107 bulk crystals with that warning, the HSE06 gaps were within 0.1 eV of VASP's. Its effect on the slabs is untested.", "warnings": ["Under this face, HfZrO₄'s ordered cell has planes with unlike shares of Hf and Zr, where a random alloy's are alike. So its bare levels and the values belong to this ordering and ending, and needn't be the alloy's.", "HfZrO₄ is a small ordered cell, which stands for a crystal whose mixed atoms are usually disordered. Its gap and band edges may differ from a random one's by a few tenths of an eV.", "Nothing tests how far the two crystals would react in time, or whether this interface could be grown. Other faces, endings or oxygen contents can give very different values."], "caution": "Some of these results are doubtful; see the notes after them.", "substrate": {"formula": "ZrGeO4", "space_group": "I4_1/a", "lattice_lengths_A": [4.869, 4.869, 10.553], "face": "(001)", "cells_in_the_ending": 1, "outer_planes_before_relaxing": "O₂, ZrGe at 0.9 Å, O₂ at 1.7 Å, O₂ at 2.6 Å", "on_the_relaxed_bare_face": "each element's outermost atom lies at a depth of 0.0 Å for O, 0.7 Å for Ge and 1.0 Å for Zr", "hse06_gap_eV": 5.82, "r2scan_rvv10_gap_without_spin_orbit_coupling_eV": 4.63, "spin_orbit_coupling_included": true, "bare_ionisation_energy_eV": 8.82, "bare_electron_affinity_eV": 3.0}, "film": {"formula": "HfZrO4", "space_group": "P2_1", "lattice_lengths_A": [5.039, 5.06, 5.247], "face": "(001)", "cells_in_the_ending": 1, "outer_planes_before_relaxing": "O, O at 0.5 Å, Hf at 1.0 Å, Hf at 1.4 Å (the cut goes through a plane of O₂, and leaves it partly filled, with O)", "on_the_relaxed_bare_face": "each element's outermost atom lies at a depth of 0.0 Å for O, 0.9 Å for Hf and 3.6 Å for Zr", "note": "The lattice lengths are the unstrained crystal's, and the bare levels the strained film's.", "hse06_gap_eV": 5.72, "r2scan_rvv10_gap_without_spin_orbit_coupling_eV": 4.6, "spin_orbit_coupling_included": true, "bare_ionisation_energy_eV": 8.76, "bare_electron_affinity_eV": 3.04}, "fit": "1 cell of HfZrO₄(001) on 1 of ZrGeO₄(001), with [100] along [100], in 23.7 Å² and 90 atoms; the film is strained by −3.4% and −3.8% in the plane and +2.9% along its normal", "values": {"valence_offset_eV": 0.35, "conduction_offset_eV": 0.25, "work_of_separation_J_per_m2": 3.16, "shortest_distance_across_A": 2.14, "interface_dipole_eV": 0.3, "alignment": "staggered (type II), with the lower conduction edge in ZrGeO₄ and the higher valence edge in HfZrO₄"}, "standard_errors": {"work_of_separation_J_per_m2": 0.04, "valence_offset_eV": 0.02, "conduction_offset_eV": 0.02, "interface_dipole_eV": 0.06}, "definitions": {"valence_offset_eV": "The film's valence edge less the substrate's.", "conduction_offset_eV": "The film's conduction edge less the substrate's.", "work_of_separation_J_per_m2": "The energy to part the interface into two relaxed slabs, with the film still strained.", "shortest_distance_across_A": "The shortest distance between an atom of the substrate and one of the film.", "interface_dipole_eV": "How far joining raises the film's levels against the substrate's, from where a common vacuum level puts them.", "standard_errors": "Rough allowances for tied endings, a field in a slab, charge in r²SCAN's bands or a semimetal's gap on the k-mesh. They aren't statistical, and leave out the method's own error."}, "search": ["the learned potential PET-MAD, with D3's dispersion, relaxed 64 placings of 2 pairs of endings, and has a work of separation of 3.11 J/m² for this one", "ZrGeO₄ ends, before relaxing and in one cell of its face, in O₂, ZrGe at 0.9 Å, O₂ at 1.7 Å, O₂ at 2.6 Å", "HfZrO₄ ends, before relaxing and in one cell of its face, in O, O at 0.5 Å, Hf at 1.0 Å, Hf at 1.4 Å (the cut goes through a plane of O₂, and leaves it partly filled, with O)", "HfZrO₄'s indices are on its ordered cell's axes, and its (001) is the (100) face of its parent ferroelectric hafnia", "HfZrO₄ is chiral, and the search may have laid it in either hand"], "other_endings": ["in the same DFT with HfZrO₄ ending in O, O at 0.5 Å, Zr at 1.1 Å, Zr at 1.4 Å (the cut goes through a plane of O₂, and leaves it partly filled, with O), which ranks 0.08 J/m² behind: valence offset +0.39 eV, conduction offset +0.29 eV, dipole +0.18 eV and work of separation 3.09 J/m², with a bare ionisation energy of 8.60 eV for HfZrO₄ and O–Zr nearest across (its joined cell's furthest atom, of O, moved 0.34 Å)", "another pair of endings ties with the first, in this ranking or in the potential's alone, so its values could have come first"], "bonding": "shortest distance across 2.14 Å (O–Zr, the film's atom first); contacts within 1.17 times their covalent radii and 0.7 Å of both atoms' shortest: O–Zr 8.4 per nm² at 2.14–2.24 Å, Hf–O 12.7 per nm² at 2.17–2.45 Å", "structure": {"cell_A": [[4.869, 0.0, 0.0], [0.0, 4.869, 0.0], [0.0, 0.0, 53.76]], "symbols": "O O Zr Ge O O O O Zr Ge O O O O Zr Ge O O O O Zr Ge O O O O Zr Ge O O O O Zr Ge O O O O Zr Ge O O O O Zr Zr O O O O Hf Hf O O O O Zr Zr O O O O Hf Hf O O O O Zr Zr O O O O Hf Hf O O O O Zr Zr O O O O Hf Hf O O", "substrate_atoms": 42, "positions_from_the_learned_potential_A": [[3.82, 3.63, 7.16], [1.04, 1.23, 7.16], [2.43, 2.43, 8.12], [4.87, 4.87, 7.89], [3.62, 0.88, 8.83], [1.25, 3.98, 8.83], [1.32, 1.59, 9.86], [3.55, 3.28, 9.86], [2.43, 4.87, 10.68], [4.87, 2.43, 10.69], [0.84, 3.74, 11.54], [4.03, 1.13, 11.54], [1.59, 1.14, 12.46], [3.27, 3.73, 12.46], [0.0, 0.0, 13.33], [2.43, 2.43, 13.33], [1.14, 3.27, 14.19], [3.73, 1.59, 14.19], [3.73, 4.03, 15.1], [1.14, 0.84, 15.1], [0.0, 2.43, 15.96], [2.43, 0.0, 15.96], [3.27, 1.3, 16.83], [1.59, 3.57, 16.83], [4.03, 3.57, 17.73], [0.84, 1.3, 17.73], [2.43, 2.43, 18.6], [0.0, 0.0, 18.6], [3.57, 0.84, 19.47], [1.3, 4.03, 19.47], [1.3, 1.6, 20.36], [3.58, 3.27, 20.38], [2.44, 0.0, 21.23], [0.01, 2.43, 21.24], [0.84, 3.7, 22.15], [4.04, 1.11, 22.07], [1.57, 1.18, 22.96], [3.26, 3.76, 23.01], [4.87, 4.86, 23.86], [2.41, 2.44, 23.84], [1.33, 3.36, 24.91], [3.74, 1.61, 24.63], [1.09, 3.48, 46.6], [3.6, 1.29, 46.41], [4.81, 4.75, 45.62], [2.27, 2.37, 45.39], [3.26, 3.97, 44.72], [0.97, 1.09, 44.38], [0.94, 3.52, 43.92], [3.25, 1.59, 43.52], [2.25, 4.74, 42.95], [4.86, 2.32, 42.59], [3.91, 4.1, 42.06], [1.33, 1.07, 41.56], [1.34, 3.51, 41.31], [3.96, 1.74, 40.74], [4.86, 4.71, 40.24], [2.23, 2.28, 39.87], [3.13, 4.16, 39.38], [0.87, 1.06, 38.77], [0.88, 3.49, 38.62], [3.15, 1.71, 38.03], [2.23, 4.73, 37.55], [0.0, 2.29, 37.18], [3.94, 4.15, 36.69], [1.34, 1.06, 36.1], [1.35, 3.5, 35.95], [3.96, 1.74, 35.34], [4.86, 4.71, 34.85], [2.23, 2.28, 34.48], [3.13, 4.16, 33.98], [0.88, 1.06, 33.37], [0.88, 3.49, 33.23], [3.16, 1.71, 32.63], [2.23, 4.73, 32.15], [0.0, 2.29, 31.78], [3.94, 4.15, 31.29], [1.35, 1.07, 30.72], [1.35, 3.5, 30.53], [3.95, 1.72, 29.95], [0.01, 4.72, 29.44], [2.24, 2.28, 29.08], [3.18, 4.13, 28.55], [0.9, 1.07, 28.05], [0.92, 3.51, 27.74], [3.17, 1.66, 27.25], [2.28, 4.73, 26.71], [4.84, 2.3, 26.36], [3.88, 4.04, 25.71], [1.09, 0.9, 25.47]], "relaxed_positions_A": [[3.82, 3.63, 7.16], [1.04, 1.23, 7.16], [2.43, 2.43, 8.12], [4.87, 4.87, 7.89], [3.62, 0.88, 8.83], [1.25, 3.98, 8.83], [1.32, 1.59, 9.86], [3.55, 3.28, 9.86], [2.43, 4.87, 10.68], [4.87, 2.43, 10.69], [0.84, 3.74, 11.54], [4.03, 1.13, 11.54], [1.59, 1.14, 12.46], [3.27, 3.73, 12.46], [0.0, 0.0, 13.33], [2.43, 2.43, 13.33], [1.14, 3.27, 14.19], [3.73, 1.59, 14.19], [3.73, 4.03, 15.1], [1.14, 0.84, 15.1], [0.0, 2.43, 15.96], [2.43, 0.0, 15.96], [3.27, 1.3, 16.83], [1.59, 3.57, 16.83], [4.03, 3.57, 17.73], [0.84, 1.3, 17.73], [2.43, 2.43, 18.6], [0.0, 0.0, 18.6], [3.57, 0.84, 19.47], [1.3, 4.03, 19.47], [1.3, 1.6, 20.36], [3.58, 3.27, 20.38], [2.44, 0.0, 21.24], [0.01, 2.42, 21.24], [0.85, 3.7, 22.16], [4.03, 1.11, 22.08], [1.57, 1.18, 22.96], [3.26, 3.75, 23.02], [4.87, 4.86, 23.88], [2.41, 2.44, 23.85], [1.33, 3.36, 24.92], [3.75, 1.61, 24.63], [1.09, 3.48, 46.61], [3.6, 1.3, 46.41], [4.81, 4.75, 45.63], [2.27, 2.37, 45.4], [3.27, 3.97, 44.73], [0.97, 1.09, 44.39], [0.94, 3.52, 43.93], [3.26, 1.6, 43.53], [2.26, 4.74, 42.95], [4.86, 2.32, 42.6], [3.91, 4.1, 42.07], [1.33, 1.07, 41.57], [1.35, 3.51, 41.32], [3.96, 1.74, 40.75], [4.86, 4.72, 40.25], [2.23, 2.28, 39.88], [3.13, 4.17, 39.39], [0.88, 1.06, 38.77], [0.88, 3.5, 38.63], [3.16, 1.72, 38.04], [2.23, 4.73, 37.55], [0.01, 2.3, 37.18], [3.95, 4.15, 36.7], [1.35, 1.07, 36.1], [1.35, 3.5, 35.96], [3.96, 1.74, 35.35], [4.86, 4.72, 34.85], [2.23, 2.28, 34.48], [3.13, 4.17, 33.99], [0.88, 1.06, 33.38], [0.88, 3.5, 33.23], [3.16, 1.72, 32.64], [2.23, 4.73, 32.15], [0.01, 2.3, 31.78], [3.95, 4.15, 31.3], [1.36, 1.07, 30.72], [1.36, 3.5, 30.54], [3.96, 1.74, 29.95], [0.0, 4.72, 29.45], [2.24, 2.28, 29.09], [3.16, 4.15, 28.57], [0.89, 1.08, 28.05], [0.91, 3.51, 27.75], [3.16, 1.67, 27.25], [2.28, 4.73, 26.72], [4.84, 2.3, 26.38], [3.89, 4.05, 25.73], [1.11, 0.91, 25.47]], "largest_force_eV_per_A": 0.026}, "notes_on_the_results": {"warnings": ["In the slab of HfZrO₄, the elements' potentials have shifted from the bulk's by amounts that differ by 0.33 eV, and their mean places its edges.", "HfZrO₄'s bare levels, and so the dipole, are those of its partly filled plane, and may be far from a real surface's. So may the line-up, where the crystals hardly bond."]}, "run_times": ["structure search with the learned potential PET-MAD and D3 (90 atoms): 306 s on 16 vCPUs (AMD EPYC).", "r²SCAN+rVV10 potentials and edges of a bulk crystal in our DFT code, 2 runs (12 atoms): 6 to 9 s each on 16 vCPUs (AMD EPYC).", "HSE06 band edges of a bulk crystal in our DFT code, 2 runs (12 atoms): 14 to 15 s each on 16 vCPUs (AMD EPYC, Intel Xeon).", "r²SCAN+rVV10 relaxation of a slab in our DFT code, 5 runs (42 to 90 atoms): 37 to 595 s each on 16 vCPUs (Intel Xeon).", "r²SCAN+rVV10 single point of a slab in our DFT code, 5 runs (42 to 90 atoms): 41 to 270 s each on 16 vCPUs (Intel Xeon)."]}